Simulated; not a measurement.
{"formula": "K4Ru2OBr10", "space_group": "I4/mmm", "property": "effective masses", "method": {"name": "r²SCAN+rVV10 without spin–orbit coupling or phonons, as the bare bands' conductivity masses, averaged over each edge's carriers at 300 K", "program": "The DFT code and BoltzTraP2 26.3.1"}, "notes": ["A carrier's mass is the harmonic mean over directions.", "The distance to the next band is the least at one k-point, among the states within 0.1 eV of the edge.", "A density-of-states mass gives the effective density of states at 300 K, and can lie under the conductivity mass where a band isn't parabolic.", "Values are capped at 50 mₑ. A heavier mass is only rough, and the interpolation's noise can make it far too light.", "Coordinates of k are in the reciprocal axes of the conventional cell."], "caution": "Some of these results are doubtful; see the notes after them.", "structure": {"cell": {"a": 7.461, "c": 17.485}, "sites": [["K", "4c", 0, 0.5, 0], ["K", "4d", 0, 0.5, 0.25], ["Ru", "4e", 0, 0, 0.1022], ["O", "2a", 0, 0, 0], ["Br", "4e", 0, 0, 0.2444], ["Br", "16m", 0.2395, 0.2395, 0.1125]], "relaxed_in": "r²SCAN+rVV10", "starting_structure": "a guess, made by putting other elements into another crystal's structure, and relaxing or resizing it with learned potentials"}, "values": {"electron_mass_mₑ": 17, "electron_masses_by_direction_mₑ": {"in the ab plane": 16, "along c": 20}, "electron_density_of_states_mass_mₑ": 15, "effective_density_of_conduction_states_at_300_K_per_cm3": 1.4e+21, "conduction_bottom_at": "near k = (0.41, 0, 1)", "distance_to_the_next_conduction_band_eV": 0.0, "hole_mass_mₑ": 2.6, "hole_masses_by_direction_mₑ": {"in the ab plane": 1.7, "along c": "over 50"}, "hole_density_of_states_mass_mₑ": 5.1, "effective_density_of_valence_states_at_300_K_per_cm3": 2.9e+20, "valence_top_at": "zone-boundary point k = (0.5, 0.5, 0)", "distance_to_the_next_valence_band_eV": 0.0}, "ground_state": {"method": "r²SCAN+rVV10", "program": "dft", "energy_above_hull_meV_per_atom": 2, "magnetic_order": "none"}, "notes_on_the_results": {"notes": ["Holes, whose edge lies at the zone-boundary point k = (0.5, 0.5, 0): 1.73 mₑ in the ab plane and over 1200 along c, with a harmonic mean of 2.59. Their density-of-states mass, with all bands and valleys, is 5.11 mₑ. At the edge's own wavevector, the next band lies 0.02 eV lower. Among the states within 0.1 eV of the edge, that vertical distance falls to zero.", "The gap of these bands, 0.75 eV, is well under HSE06's with spin–orbit coupling, 1.35, but HSE06 can overstate the gaps of such compounds, so either may be the nearer.", "The remaining notes are on the crystal's structure and ground state.", "At its size, the gap in r²SCAN+rVV10 is typically 20 to 40% too narrow, by our tests, and can be under half the real one."], "on_the_method": {"known_error": "We have no test on bands as narrow as its electrons', whose masses depend strongly on the functional, and whose real carriers often hop as small polarons."}}, "run_times": {"this_property": ["r²SCAN+rVV10 single point with band energies, 5 runs (17 atoms, 75 k-points): from 6 s (bands at 20 k-points) to 72 s (bands at 320 k-points) on 16 vCPUs, summing to 2.7 min.", "r²SCAN+rVV10 single point with band energies (17 atoms, 75 k-points, bands at 2 k-points): 10 s on 4 vCPUs (Intel Xeon).", "BoltzTraP2, band interpolation and Boltzmann transport (17 atoms, 6 bands, 166 irreducible k-points): 4 s on 4 vCPUs (AMD EPYC).", "Together these used 44 vCPU-minutes."]}}